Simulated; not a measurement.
{"formula": "Fr2ThI6", "space_group": "Fm-3m", "property": "effective masses", "method": {"name": "r²SCAN+rVV10 without spin–orbit coupling or phonons, as the bare bands' conductivity masses, averaged over each edge's carriers at 300 K", "program": "The DFT code and BoltzTraP2 26.3.1"}, "notes": ["The distance to the next band is the least at one k-point, among the states within 0.1 eV of the edge.", "Spin–orbit coupling splits a degenerate valence top, and in our tests on nine cubic crystals made the holes' density-of-states mass 1.8 times lighter.", "In reality an actinide's 5f bands are much changed by spin–orbit coupling and by correlation, which are left out, so the figures for any edge that is made of them are only a rough guide.", "Coordinates of k are in the reciprocal axes of the conventional cell.", "The remaining notes are on the crystal's structure and ground state.", "Nearly all the compounds of Fr from which the hull is built are copies of like elements' compounds, so a missing competing phase is likelier than usual.", "The gap of a halide in r²SCAN+rVV10 is typically 25 to 35% too narrow, by our tests.", "With spin–orbit coupling a gap in r²SCAN+rVV10 is usually too narrow, so it needn't be nearer the real one than the gap without."], "caution": "Some of these results are doubtful; see the notes after them.", "structure": {"cell": {"a": 11.993}, "sites": [["Fr", "8c", 0.25, 0.25, 0.25], ["Th", "4a", 0, 0, 0], ["I", "24e", 0.2552, 0, 0]], "relaxed_in": "r²SCAN+rVV10", "starting_structure": "a guess, made by putting other elements into another crystal's structure, with its cell estimated from like compounds, by learned potentials and a fit to DFT's volumes"}, "values": {"electron_mass_mₑ": 4.9, "electron_density_of_states_mass_mₑ": 7.6, "effective_density_of_conduction_states_at_300_K_per_cm3": 5.3e+20, "conduction_bottom_at": "near k = (0.21, 0, 0)", "distance_to_the_next_conduction_band_eV": 0.0, "hole_mass_mₑ": 1.2, "hole_density_of_states_mass_mₑ": 5.1, "effective_density_of_valence_states_at_300_K_per_cm3": 2.9e+20, "valence_top_at": "Γ", "distance_to_the_next_valence_band_eV": 0.0}, "ground_state": {"method": "r²SCAN+rVV10", "program": "dft", "energy_above_hull_meV_per_atom": 0, "magnetic_order": "none"}, "notes_on_the_results": {"notes": ["The valence band comes within 0.02 eV of its top at a point near k = (0.21, 0, 0) too.", "Three bands meet at the valence top, to within 5 meV.", "HSE06 puts the conduction bottom at Γ, so the electrons' masses may differ from these."], "on_the_method": {"known_error": "We have no test on bands as narrow as its electrons', whose masses depend strongly on the functional, and whose real carriers often hop as small polarons."}}, "run_times": {"this_property": ["r²SCAN+rVV10 single point with band energies, 2 runs (9 atoms, 3×3×3 k-mesh): 41 s (bands at 10 k-points) and 44 s (bands at 1 k-point) on 4 vCPUs (Intel Xeon).", "r²SCAN+rVV10 single point with band energies, 5 runs (9 atoms, 3×3×3 k-mesh): from 11 s (bands at 54 k-points) to 99 s (bands at 320 k-points) on 16 vCPUs, summing to 3.2 min.", "BoltzTraP2, band interpolation and Boltzmann transport (9 atoms, 16 bands, 269 irreducible k-points): 10 s on 4 vCPUs (AMD EPYC).", "Together these used 58 vCPU-minutes."]}}